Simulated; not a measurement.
{"formula": "LaAg3In2", "space_group": "Cmmm", "property": "plasma frequency and Fermi velocity", "method": {"name": "r²SCAN", "program": "The DFT code and BoltzTraP2 26.3.1", "known_error": "In our tests on 28 metals, its plasma frequencies missed the measured ones by 13% in the median and were mostly too high, most of all in the magnets Fe and FeSn, at 1.7 and 2.6 times the measured."}, "notes": ["BoltzTraP2 interpolated the bands from 4741 irreducible k-points. The sums over the Fermi surface are at 300 K, without spin–orbit coupling. The plasma frequency is Drude's, unscreened. All electrons are taken to have one mean free path λ, which isn't calculated. Correlations that make electrons heavier are left out."], "structure": {"cell": {"a": 5.901, "b": 9.803, "c": 4.701}, "sites": [["La", "2a", 0, 0, 0], ["Ag", "2c", 0.5, 0, 0.5], ["Ag", "4i", 0, 0.3398, 0], ["In", "4f", 0.25, 0.25, 0.5]], "relaxed_in": "r²SCAN", "starting_structure": "a guess, made by putting other elements into another crystal's structure, and relaxing or resizing it with learned potentials"}, "values": {"plasma_frequency_eV": 5.05, "rms_fermi_velocity_1e5_m_per_s": 7.38, "resistivity_times_mean_free_path_1e-16_ohm_m2": 14.9, "lowest_plasma_frequency_eV": 4.69, "highest_plasma_frequency_eV": 5.64, "resistivity_times_mean_free_path_along_best_axis_1e-16_ohm_m2": 12.0, "resistivity_times_mean_free_path_along_worst_axis_1e-16_ohm_m2": 17.2}, "ground_state": {"method": "r²SCAN", "program": "dft", "energy_above_hull_meV_per_atom": 4, "magnetic_order": "none"}, "notes_on_the_results": {"notes": ["The plasma frequency is 5.64 eV along a, 4.76 along c and 4.69 along b, with a root mean square of 5.05. On their own k-mesh, these sums have 0.41 states per eV and atom at the Fermi level.", "The resistivity times λ is 12.0 × 10⁻¹⁶ Ω m² along a, 16.5 along b and 17.2 along c, with a harmonic mean of 14.9."]}, "run_times": {"this_property": ["r²SCAN single point with band energies (6 atoms, 336 k-points, bands at 105 k-points): 13 s on 4 vCPUs (AMD EPYC).", "r²SCAN single point with band energies, 10 runs (6 atoms, 336 k-points): from 9 s (bands at 320 k-points) to 20 s (bands at 1,580 k-points) on 16 vCPUs (AMD EPYC), summing to 2.5 min.", "BoltzTraP2, band interpolation and Boltzmann transport, 4 runs (6 atoms, 5 bands): from 7 s (105 irreducible k-points) to 25 s (1,744 irreducible k-points) on 4 vCPUs (AMD EPYC), summing to 62 s.", "BoltzTraP2, band interpolation and Boltzmann transport (6 atoms, 5 bands, 4,741 irreducible k-points): 84 s on 32 vCPUs (AMD EPYC).", "Together these used 90 vCPU-minutes."]}}